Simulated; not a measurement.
{"reaction": "Co(CH2CHCH2)(CO)3 + SiH2Cl2 → CoCl(CO)3 + SiH2ClCH2CHCH2", "what": "Exchange of ligands in the gas: CH2CHCH2 on Co changes places with Cl on the Si of SiH2Cl2.", "abbreviations": {"CH2CHCH2": "allyl"}, "about": "One reaction of two uncharged molecules in the gas. The first is a precursor for atomic layer or chemical vapour deposition, a fragment of one or the product of its earlier exchanges, and the other a co-reactant, etchant, by-product or radical that it may meet. Such reactions run where doses overlap, and are only analogues of those on a surface. The reaction was listed by rule, so the same pair may react faster in another way, and its molecules may never have been made. Each is taken as a monomer, though some, such as BH3 and many of Al's, dimerise. Formulas show which atoms are joined, and no multiple bonds.", "method": {"program": "PySCF 2.15.1, in Gaussian basis sets with density fitting. Elements beyond Kr have scalar-relativistic core potentials, and lighter ones no relativity.", "search": "The learned potential OrbMol-v2 searched each molecule's shapes, conformers and spins. It sought the path from random guesses with the bonds half made, and by drawing the free molecules together, and followed each saddle down on both sides. Isomers of one complex are taken to interconvert freely.", "structures": "The lowest few forms of each molecule and the lowest path's saddles were relaxed in ωB97X-D3(BJ), in def2-TZVP with def2-SVP on C and H. So were that path's intermediates, and the reactants' complex and the deepest one where the potential binds them by over 34 kJ/mol, in one whole spin. That functional also gave the harmonic vibrations (by finite differences), the dipoles, the Mayer bond orders and the Hirshfeld charges, whose free atoms are spherical, spin-restricted Hartree–Fock ones.", "energies": "Single points on those structures in def2-TZVPD, with no counterpoise correction. ωB97M-V is the main method, and each molecule has the spin that is lowest in it. Open shells are unrestricted, and so is a singlet saddle, pair's complex or molecule with a partly filled d shell, where ωB97X-D3(BJ) finds that lower. Those states were tested for stability only in that functional, from which the others start. The d⁰ molecules of Cr, Ru and Os were tested too, unless a doubt says otherwise, but are taken as open shells only where all four functionals prefer that by 8 kJ/mol or more, since exact exchange favours it. Other singlet molecules are restricted and untested. r²SCAN has no exact exchange, and usually puts barriers too low. Spin–orbit coupling is left out, but for the levels of free O, OH and halogen atoms, which are from separate first-order PBE0 runs in our DFT code.", "CCSD(T)": "On restricted Hartree–Fock orbitals with a frozen core, in def2-TZVPP, plus MP2's change on going to def2-QZVPP. It isn't extrapolated to a complete basis. Transition metals' outer s and p shells, and the d shells of Ga to Br and In to I, are correlated in these valence bases with no counterpoise correction, which overbinds their saddles and complexes (by up to 26 kJ/mol, or 39%, in a few tests in MP2).", "thermal_terms": "Ideal gases at 1 bar, of rigid rotors with unscaled harmonic vibrations, each in one conformer. The entropy of modes under about 100 cm⁻¹ is damped by Grimme's formula. All the methods share these terms.", "rates": "Transition-state theory from the free reactants over each saddle, with Eckart's tunnelling. That is in series with their meeting, as hard spheres 5 Å across, and with the products' parting, by detailed balance with such a meeting (or for a single product, with its falling apart at kT/h). They're forward rates, in the limit of high pressure, with any complex in a steady state. An error of 10 kJ/mol changes one eightfold at 300 °C. The shared entropies' error can be tenfold too, and isn't in the spread."}, "known_errors": ["Against measurements on small molecules, ωB97M-V missed three of our five marks. Its reaction enthalpies are off by 7 kJ/mol on average (8%) in 27 cases with no transition metal, which passed, and by 20 (24%) in 14 with one, which missed. Its 16 rates of abstraction are off threefold on average, which passed. Its 12 other rates are off twentyfold, and their changes between like cases by 106%, which missed. The worst are its only two of transition metals: Ti(NMe2)4 with NH3 is ten million times too slow, for no known reason, and Fe(CO)4 with H2, which changes spin, 20,000 times too fast. Its 20 activation energies are off by 7 kJ/mol (42%), which missed. In that order CCSD(T), which lacks that Ti case, is off by 6%, 16%, elevenfold, eightfold and 21%. Four more cases have no calculated rate. Nearly all the rates are of silanes and germanes, and none is of Mo, W, Ru, Rh or Ir, nor of an exchange between centres, a silylation, an addition to an oxo or a transfer of O.", "In 47 random cases with a rate, most of them small, a separate search from other random starts gave one over ten times higher in 1 (2%), by 300,000 times, and over ten times lower in 2.", "DFT refines only the potential's lowest saddle for a stage, unless that fails. "], "molecules": {"Co(CH2CHCH2)(CO)3": {"spin": "singlet", "reacting_bonds": ["Co–C 1.99 Å, order 0.48; summed over that group's 3 donor atoms, 1.93"], "charges_e": ["Co -0.02"], "dipole_D": 1.75, "symmetry_number": 1}, "SiH2Cl2": {"spin": "singlet", "reacting_bonds": ["Si–Cl 2.04 Å, order 1.18"], "charges_e": ["Si +0.35"], "dipole_D": 1.23, "symmetry_number": 2}, "CoCl(CO)3": {"spin": "triplet", "reacting_bonds": ["Co–Cl 2.15 Å, order 0.94"], "charges_e": ["Co +0.06"], "dipole_D": 4.51, "symmetry_number": 3}, "SiH2ClCH2CHCH2": {"spin": "singlet", "reacting_bonds": ["Si–C 1.87 Å, order 1.05"], "charges_e": ["Si +0.34"], "dipole_D": 1.69, "symmetry_number": 1}}, "reaction_enthalpy_at_298_K_kJ_mol": {"ωB97M-V": 2.4, "PW6B95-D3(BJ)": 11.6, "PBE0-D3(BJ)": 19.7, "r²SCAN-D4": 81.9, "CCSD(T)": 86.1, "range": "83.7 kJ/mol, 207% of their mean size", "signs": "agree"}, "of_which_zero_point_kJ_mol": -10.7, "reaction_entropy_at_298_K_J_mol_K": 59.9, "ωB97M-V_reaction_free_energy_at_1_bar_kJ_mol": {"100 °C": -19.1, "200 °C": -24.0, "300 °C": -28.9, "400 °C": -33.6}, "paths": [{"whole_spin": "singlet", "tries": 176, "path": "The lowest found. A lower one may exist.", "stages": [{"saddle_between": "the reactants' complex and the products' complex, by descents on the potential, whose saddle is like this one", "imaginary_mode_cm-1": "129i", "enthalpy_over_the_free_reactants_at_298_K_kJ_mol": {"ωB97M-V": 122.0, "PW6B95-D3(BJ)": 116.9, "PBE0-D3(BJ)": 126.5, "r²SCAN-D4": 163.4, "range": "46.5 kJ/mol, 35% of their mean size", "signs": "agree"}, "of_which_zero_point_kJ_mol": 1.7, "entropy_at_298_K_J_mol_K": -175.1, "parting": ["Co–C 2.23 Å, order 0.46; summed over that group's 3 donor atoms, 0.82", "Si–Cl 2.37 Å, order 0.66"], "forming": ["Co–Cl 3.02 Å, order 0.21", "Si–C 1.91 Å, order 0.97"], "charge_on_the_first_reactants_atoms_e": 0.46, "structure_Å": "Co 0.00 0.00 0.00; C -0.76 1.27 -1.66; H -1.14 2.21 -1.24; H 0.14 1.33 -2.28; C -1.61 0.20 -1.77; H -1.32 -0.64 -2.41; C -2.93 0.06 -1.13; H -3.65 -0.36 -1.85; H -3.29 1.00 -0.70; C 0.69 -1.30 -1.08; O 1.21 -2.04 -1.77; C 0.11 1.66 0.80; O 0.26 2.69 1.25; C 0.86 -0.70 1.41; O 1.37 -1.15 2.32; Cl -2.37 0.45 1.82; Si -2.71 -1.27 0.23; H -3.89 -1.73 0.99; H -1.32 -1.63 0.61; Cl -2.70 -2.93 -1.23"}], "lowest_complexes_found": [{"what": "the products' complex", "enthalpy_over_the_free_reactants_at_298_K_kJ_mol": {"ωB97M-V": 10.7, "PW6B95-D3(BJ)": 18.8, "PBE0-D3(BJ)": 21.8, "r²SCAN-D4": 40.8, "range": "30.1 kJ/mol, 131% of their mean size", "signs": "agree"}, "entropy_at_298_K_J_mol_K": -173.0, "parting": ["Co–C 2.09 Å, order 0.60; summed over that group's 3 donor atoms, 1.15", "Si–Cl 3.76 Å, order 0.00"], "forming": ["Co–Cl 2.26 Å, order 0.89", "Si–C 1.87 Å, order 1.07"], "charge_on_the_first_reactants_atoms_e": 0.22}]}, {"whole_spin": "triplet", "tries": 176, "path": "The lowest found. A lower one may exist.", "stages": [{"saddle_between": "the reactants' complex and the products' complex, by descents in DFT", "imaginary_mode_cm-1": "258i", "enthalpy_over_the_free_reactants_at_298_K_kJ_mol": {"ωB97M-V": 107.6, "PW6B95-D3(BJ)": 103.1, "PBE0-D3(BJ)": 114.8, "r²SCAN-D4": 177.2, "range": "74.1 kJ/mol, 59% of their mean size", "signs": "agree"}, "of_which_zero_point_kJ_mol": -8.5, "entropy_at_298_K_J_mol_K": -139.9, "parting": ["Co–C 2.16 Å, order 0.60; summed over that group's 3 donor atoms, 0.72", "Si–Cl 2.09 Å, order 1.01"], "forming": ["Co–Cl 2.82 Å, order 0.18", "Si–C 2.40 Å, order 0.44"], "other_bonds_between_the_two": ["C–Si 2.93 Å, order 0.12"], "charge_on_the_first_reactants_atoms_e": 0.14, "spin_on_them": 1.89, "structure_Å": "Co 0.00 0.00 0.00; C -0.73 1.45 -1.44; H -1.32 2.17 -0.86; H 0.20 1.88 -1.84; C -1.46 0.65 -2.36; H -0.86 0.13 -3.11; C -2.81 0.34 -2.34; H -3.22 -0.23 -3.19; H -3.52 0.96 -1.79; C 0.10 -1.49 1.27; O 0.33 -2.26 2.06; C 0.63 1.40 1.15; O 0.93 2.32 1.74; C 1.61 -0.37 -1.00; O 2.47 -0.51 -1.73; Cl -2.72 0.06 0.75; Si -2.72 -1.43 -0.72; H -1.34 -1.66 -1.24; H -4.01 -1.72 -1.37; Cl -2.71 -3.12 0.57"}]}], "rates": {"whole_spin": "triplet", "°C": [100, 200, 300, 400], "log10_rate_constant_cm3_per_molecule_and_s": {"ωB97M-V": [-28.9, -25.6, -23.4, -21.9], "PW6B95-D3(BJ)": [-28.3, -25.1, -23.0, -21.5], "PBE0-D3(BJ)": [-29.9, -26.4, -24.1, -22.4], "r²SCAN-D4": [-38.6, -33.3, -29.8, -27.3], "range": [10.3, 8.2, 6.8, 5.8]}, "ωB97M-V_log10_chance_per_collision": [-19.3, -16.1, -14.0, -12.5], "ωB97M-V_limited_at_300_°C_by": "a saddle", "ωB97M-V_tunnelling_factor_at_the_highest_saddle": [1.0, 1.0, 1.0, 1.0]}, "doubts": ["Some of these results are doubtful; see the notes after them."], "notes_on_the_results": {"doubts": ["CCSD(T) is unsure for Co(CH2CHCH2)(CO)3, whose T1 diagnostic is 0.052.", "On the potential the singlet saddle's descent towards the reactants stops in a strained form, about 87 kJ/mol over them. The way between the two wasn't sought, so the barrier may be higher.", "The rate is the triplet path's, which the reactants in their lowest spins can reach only by a change of spin. That crossing wasn't calculated, and can make it far slower.", "The singlet path, which the reactants enter with no crossing, gives a log10 rate constant of -26.5 at 300 °C in ωB97M-V, which is what would remain if they never crossed on the way in."]}, "run_times": ["search over shapes, conformers and spins, with the learned potential OrbMol-v2, 4 runs (5 to 15 atoms): 13 to 78 s each on 4 vCPUs (AMD EPYC, Intel Xeon).", "ωB97X-D3(BJ) relaxations and vibrations, and single points in four functionals, in PySCF, 2 runs (12 to 15 atoms): 238 to 2,497 s each on 8 vCPUs (AMD EPYC, Intel Xeon).", "ωB97X-D3(BJ) relaxations and vibrations, and single points in four functionals, in PySCF (5 atoms): 66 s on 4 vCPUs (AMD EPYC).", "ωB97X-D3(BJ) relaxations and vibrations, and single points in four functionals, in PySCF (8 atoms): 2,742 s on 16 vCPUs (AMD EPYC).", "search for a reaction's path, with the learned potential OrbMol-v2, 4 runs (20 atoms): 527 to 1,094 s each on 16 vCPUs (AMD EPYC, Intel Xeon).", "ωB97X-D3(BJ) saddle search and vibrations, and single points in four functionals, in PySCF, 2 runs (20 atoms): 2,584 to 13,978 s each on 16 vCPUs (AMD EPYC, Intel Xeon).", "ωB97X-D3(BJ) relaxation of a complex, its vibrations, and single points in four functionals, in PySCF (20 atoms): 3,134 s on 16 vCPUs (AMD EPYC).", "CCSD(T) in a triple-zeta basis, and MP2 in that and a quadruple-zeta one, in PySCF, 2 runs (8 to 15 atoms): 4,518 to 5,087 s each on 32 vCPUs (AMD EPYC).", "CCSD(T) in a triple-zeta basis, and MP2 in that and a quadruple-zeta one, in PySCF (5 atoms): 63 s on 4 vCPUs (AMD EPYC).", "CCSD(T) in a triple-zeta basis, and MP2 in that and a quadruple-zeta one, in PySCF (12 atoms): 453 s on 8 vCPUs (AMD EPYC)."]}